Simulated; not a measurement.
{"formula": "Mg11Au4In9", "space_group": "Cmmm", "property": "Bader charges", "method": {"name": "r²SCAN, with Bader's analysis of the density", "program": "our DFT code", "known_error": "In our tests on over 100 crystals, our DFT code's and VASP's mean charges of an element differed by 0.01 e in the median, and by about 0.3 e at most, in perchlorates, where our DFT code's match a calculation with all the electrons."}, "notes": ["Sites are numbered by element in the order of the structure's list, and are given only where an element's atoms differ by 0.05 e or more.", "A Bader charge is not an oxidation state: in a salt it's usually smaller, and in an alloy it also counts how the atoms share the space.", "Our own script averages the atoms' charges, and gives any maximum of the density on a bond between two like atoms of a non-metal or metalloid to those atoms.", "Electrons between the atoms, as in an electride, count as an atom's unless the density has a maximum there.", "The values leave out spin–orbit coupling."], "values": {"mean_charges_e": {"Mg": 1.54, "Au": -1.98, "In": -1.0}, "charges_of_unlike_sites_e": {"Mg1": 1.49, "Mg2": 1.58, "Mg3": 1.46, "Mg4": 1.58, "Mg5": 1.53, "In1": -0.27, "In2": -1.06, "In3": -1.11}, "mean_basin_volumes_Å3": {"Mg": 7.0, "Au": 32.7, "In": 33.5}}, "structure": {"cell": {"a": 13.983, "b": 20.941, "c": 3.484}, "sites": [["Mg", "2a", 0, 0, 0], ["Mg", "4g", 0.3113, 0, 0], ["Mg", "4i", 0, 0.1553, 0], ["Mg", "4i", 0, 0.3743, 0], ["Mg", "8p", 0.2392, 0.174, 0], ["Au", "8q", 0.1524, 0.3982, 0.5], ["In", "2c", 0.5, 0, 0.5], ["In", "8q", 0.1075, 0.2596, 0.5], ["In", "8q", 0.142, 0.0736, 0.5]], "relaxed_in": "r²SCAN", "starting_structure": "a guess, made by putting other elements into another crystal's structure, and relaxing or resizing it with learned potentials"}, "ground_state": {"method": "r²SCAN", "program": "our DFT code", "energy_above_hull_meV_per_atom": 8, "magnetic_order": "none"}, "run_times": {"this_property": ["Our DFT code, r²SCAN single point with Bader charges (24 atoms, 168 k-points): 30 s on 16 vCPUs (Intel Xeon)."]}}